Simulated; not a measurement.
{"formula": "FrTl3Cl8", "space_group": "P-3m1", "property": "orbital make-up of the electronic states", "method": {"name": "r²SCAN+rVV10, with Löwdin's projections of the states", "program": "our DFT code", "known_error": "In our tests on 61 crystals, our DFT code and VASP agreed within 0.05 eV on a centre and 1 point on a share nine times in ten, but another choice of orbitals often changes a share by 10 to 60% of itself, and typically moves a centre by 0.1 eV, or by 0.3 for an early metal's d and 0.7 for a metal's p."}, "notes": ["Our DFT code projects the states on free atoms' orbitals, made orthogonal by Löwdin's method, and our own script averages over energy, so counts and shares are approximate.", "A shell's centre is the mean energy of the middle 80% of its filled states, over all its element's atoms, and its marks are the means around their 10% and 90% points. Its count includes its share of the bonds, so a formally empty shell has one too.", "Energies are from the valence-band top, and states are counted down to −17 eV. A shell may have gaps between its marks, so its centre is a mean and needn't be a level. Weight in a distant band can pull a mark far out, and the centre too.", "The shares of the highest filled and the lowest empty state are means over any states that are degenerate with them. Those within 0.3 eV can differ, since a flatter band nearby can outweigh that state.", "The rest of the states lies in shells that aren't named, such as most elements' outer s, or in no orbital, as between the atoms. Most metals' empty p shells aren't projected on, so their neighbours' counts and shares take in part of that weight.", "These states are calculated without spin–orbit coupling, which would split Tl 6p.", "The remaining notes are on the crystal's structure and ground state.", "Nearly all the compounds of Fr from which the hull is built are copies of like elements' compounds, so a missing competing phase is likelier than usual.", "The gap of a halide in r²SCAN+rVV10 is typically 25 to 35% too narrow, by our tests."], "values": {"filled_shells": {"Tl 6s": {"electrons_per_atom": 1.3, "centre_eV": -4.06, "lower_mark_eV": -9.6, "upper_mark_eV": -0.4}, "Tl 6p": {"electrons_per_atom": 1.1, "centre_eV": null, "lower_mark_eV": null, "upper_mark_eV": -1.3}, "Cl 3p": {"electrons_per_atom": 5.4, "centre_eV": -1.11, "lower_mark_eV": -3.1, "upper_mark_eV": -0.5}}, "shares_within_0.3_eV_of_the_valence_band_top_percent": {"Cl 3p": 69, "Tl 6s": 26, "Tl 6p": 1, "the rest": 4}, "shares_within_0.3_eV_of_the_conduction_band_bottom_percent": {"Tl 6s": 41, "Cl 3p": 36, "Tl 6p": 13, "the rest": 10}, "shares_of_the_highest_filled_state_percent": {"Cl 3p": 66, "Tl 6s": 30, "Tl 6p": 2, "the rest": 3}, "shares_of_the_lowest_empty_state_percent": {"Tl 6s": 40, "Cl 3p": 33, "Tl 6p": 15, "the rest": 12}}, "structure": {"cell": {"a": 7.572, "c": 10.441}, "sites": [["Fr", "1a", 0, 0, 0], ["Tl", "1b", 0, 0, 0.5], ["Tl", "2d", "1/3", "2/3", 0.1925], ["Cl", "2d", "1/3", "2/3", 0.9597], ["Cl", "6i", 0.1592, 0.8408, 0.2776]], "relaxed_in": "r²SCAN+rVV10", "starting_structure": "a guess, made by putting other elements into another crystal's structure, with its cell estimated from like compounds, by learned potentials and a fit to DFT's volumes"}, "ground_state": {"method": "r²SCAN+rVV10", "program": "our DFT code", "energy_above_hull_meV_per_atom": 108, "magnetic_order": "none"}, "notes_on_the_results": {"notes": ["Part of Tl 6p lies far down, among the s bands, which pull its lower mark down to −13.9 eV, and can pull its centre too, which comes out at −5.52 eV, so neither is given as a value."]}, "run_times": {"this_property": ["Our DFT code, r²SCAN+rVV10 single point with density of states (12 atoms, 48 k-points, 486-point k-mesh for the density of states): 27 s on 16 vCPUs (Intel Xeon)."]}}